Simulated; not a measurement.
{"formula": "Ni4Ag2Si7", "space_group": "C2/m", "property": "plasma frequency and Fermi velocity", "method": {"name": "r²SCAN", "program": "The DFT code and BoltzTraP2 26.3.1", "known_error": "In our tests on 28 metals, its plasma frequencies missed the measured ones by 13% in the median and were mostly too high, most of all in the magnets Fe and FeSn, at 1.7 and 2.6 times the measured."}, "notes": ["BoltzTraP2 interpolated the bands from 826 irreducible k-points. The sums over the Fermi surface are at 300 K, without spin–orbit coupling. The plasma frequency is Drude's, unscreened. All electrons are taken to have one mean free path λ, which isn't calculated. Correlations that make electrons heavier are left out."], "structure": {"cell": {"a": 12.748, "b": 3.757, "c": 7.993, "beta": 109.94}, "sites": [["Ni", "4i", 0.1541, 0, 0.5867], ["Ni", "4i", 0.4926, 0, 0.8338], ["Ag", "4i", 0.3041, 0, 0.9101], ["Si", "2a", 0, 0, 0], ["Si", "4i", 0.0053, 0, 0.3324], ["Si", "4i", 0.3337, 0, 0.5749], ["Si", "4i", 0.3513, 0, 0.2499]], "relaxed_in": "r²SCAN", "starting_structure": "a guess, made by putting other elements into another crystal's structure, and relaxing or resizing it with learned potentials"}, "values": {"plasma_frequency_eV": 3.99, "rms_fermi_velocity_1e5_m_per_s": 7.79, "resistivity_times_mean_free_path_1e-16_ohm_m2": 25.5, "lowest_plasma_frequency_eV": 2.51, "highest_plasma_frequency_eV": 5.65, "resistivity_times_mean_free_path_along_best_axis_1e-16_ohm_m2": 13.0, "resistivity_times_mean_free_path_along_worst_axis_1e-16_ohm_m2": 58.3}, "ground_state": {"method": "r²SCAN", "program": "dft", "energy_above_hull_meV_per_atom": 36, "magnetic_order": "none"}, "notes_on_the_results": {"notes": ["The plasma frequency is 5.65 eV along b, 3.08 at 19° from c and 2.51 at 19° from the normal to the bc plane, with a root mean square of 3.99. On their own k-mesh, these sums have 0.14 states per eV and atom at the Fermi level.", "The resistivity times λ is 13.0 × 10⁻¹⁶ Ω m² along b, 42.0 at 15° from c and 58.3 at 15° from the normal to the bc plane, with a harmonic mean of 25.5."]}, "run_times": {"this_property": ["r²SCAN single point with band energies, 5 runs (13 atoms, 288 k-points): from 11 s (bands at 121 k-points) to 28 s (bands at 826 k-points) on 16 vCPUs (AMD EPYC), summing to 1.9 min.", "BoltzTraP2, band interpolation and Boltzmann transport, 3 runs (13 atoms, 6 bands): from 8 s (121 irreducible k-points) to 9 s (826 irreducible k-points) on 4 vCPUs (AMD EPYC), summing to 26 s.", "Together these used 32 vCPU-minutes."]}}